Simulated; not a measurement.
{"material": "Fd-3m ZnGa₂O₄(100) on Fd-3m Si(100)", "family": "junctions of semiconductors and insulators", "design": {"substrate": "Si", "film": "ZnGa2O4", "fit": 1}, "method": "One abrupt interface between two stoichiometric slabs in vacuum, at 0 K, with the film strained to the substrate. Indices are on the axes of each space group's standard setting. Each crystal was relaxed beforehand in r²SCAN+rVV10 in VASP. The learned potential PET-MAD ranked its faces and endings, and with D3 chose the arrangement, and but for magnetic metals and some other magnets set the film's thinning and inner displacements and each slab's far face, which DFT holds as they are. r²SCAN+rVV10 in our DFT code (PAW, 480 eV, dipole correction) relaxed up to 6 Å on each side of the interface, and the same atoms of each slab alone, for up to three pairs of endings. The values are those of the pair with the highest work of separation less the cost of its two cuts, which is the potential's less what the bare slabs gain in DFT. Band edges are those of the unstrained bulk crystals in HSE06, plus any spin–orbit shift from r²SCAN in VASP, lined up by the atoms' potentials in each slab's middle, and followed to the interface along any field there.", "check_against_measurements": {"summary": "The valence offsets were compared with published measurements on 103 pairs, whatever face was measured, and the conduction offsets on 40, many of them derived from measured gaps. They were 0.91 and 0.93 eV off (root mean square). Half of the valence offsets were within 0.38 eV, but 19 missed by over 1 eV, and the worst by 3.9 eV. Sorted afterwards, those with a face that is said to be made neutral by a partly filled plane, or with a warning of a field, did no better than predicting no change, and those with a gap of over 6 eV were about 1.2 eV off. The work and the dipole are unchecked. About a fifth of the library was added after this comparison: most of its magnets, ordered alloys and semimetals, every crystal of over 24 atoms, and those with Pr, Nd or a noble gas.", "properties": {"valence offset": {"bar": "missed, with a mean error in a change of 0.92 eV, against a bar of 0.35 and 1.76 for predicting no change", "least_change_taken_as_resolved": "0.95 eV"}, "conduction offset": {"bar": "missed, with a mean error in a change of 0.70 eV, against a bar of 0.35 and 1.42 for predicting no change", "least_change_taken_as_resolved": "0.95 eV"}}}, "known_limit": "Our DFT code often warns that a k-mesh, which is shifted off Γ, lacks the crystal's symmetry. For 107 bulk crystals with that warning, the HSE06 gaps were within 0.1 eV of VASP's. Its effect on the slabs is untested.", "warnings": ["Nothing tests how far the two crystals would react in time, or whether this interface could be grown. Other faces, endings or oxygen contents can give very different values."], "caution": "Some of these results are doubtful; see the notes after them.", "substrate": {"formula": "Si", "space_group": "Fd-3m", "lattice_lengths_A": [5.431, 5.431, 5.431], "face": "(100)", "cells_in_the_ending": 1, "outer_planes_before_relaxing": "Si, Si at 1.4 Å, Si at 2.7 Å", "hse06_gap_eV": 1.12, "r2scan_rvv10_gap_without_spin_orbit_coupling_eV": 0.72, "spin_orbit_coupling_included": false, "bare_ionisation_energy_eV": 5.25, "bare_electron_affinity_eV": 4.13}, "film": {"formula": "ZnGa2O4", "space_group": "Fd-3m", "lattice_lengths_A": [8.322, 8.322, 8.322], "face": "(100)", "cells_in_the_ending": 1, "outer_planes_before_relaxing": "GaO₂, Zn at 1.1 Å, Ga₂O₄ at 2.2 Å (the cut goes through a plane of Ga₂O₄, and leaves it partly filled, with GaO₂)", "on_the_relaxed_bare_face": "each element's outermost atom lies at a depth of 0.0 Å for O, 0.4 Å for Ga and 1.1 Å for Zn", "note": "The lattice lengths are the unstrained crystal's, and the bare levels the strained film's.", "hse06_gap_eV": 4.42, "r2scan_rvv10_gap_without_spin_orbit_coupling_eV": 3.2, "spin_orbit_coupling_included": true, "bare_ionisation_energy_eV": 9.69, "bare_electron_affinity_eV": 5.27}, "fit": "2 cells of ZnGa₂O₄(100) on 5 of Si(100), with [010] along [01-3], in 73.7 Å² and 221 atoms; the film is strained by +3.2% and +3.2% in the plane and −3.8% along its normal", "values": {"valence_offset_eV": -3.35, "conduction_offset_eV": -0.05, "work_of_separation_J_per_m2": 2.39, "shortest_distance_across_A": 1.66, "interface_dipole_eV": 1.09, "alignment": "between types I and II, as the two conduction edges are nearly level"}, "standard_errors": {"work_of_separation_J_per_m2": 0.03, "valence_offset_eV": 0.05, "conduction_offset_eV": 0.05, "interface_dipole_eV": 0.41}, "definitions": {"valence_offset_eV": "The film's valence edge less the substrate's.", "conduction_offset_eV": "The film's conduction edge less the substrate's.", "work_of_separation_J_per_m2": "The energy to part the interface into two relaxed slabs, with the film still strained.", "shortest_distance_across_A": "The shortest distance between an atom of the substrate and one of the film.", "interface_dipole_eV": "How far joining raises the film's levels against the substrate's, from where a common vacuum level puts them.", "standard_errors": "Rough allowances for tied endings, a field in a slab, charge in r²SCAN's bands or a semimetal's gap on the k-mesh. They aren't statistical, and leave out the method's own error."}, "search": ["the learned potential PET-MAD, with D3's dispersion, relaxed 48 placings of 2 pairs of endings, and has a work of separation of 2.46 J/m² for this one", "Si ends, before relaxing and in one cell of its face, in Si, Si at 1.4 Å, Si at 2.7 Å", "ZnGa₂O₄ ends, before relaxing and in one cell of its face, in GaO₂, Zn at 1.1 Å, Ga₂O₄ at 2.2 Å (the cut goes through a plane of Ga₂O₄, and leaves it partly filled, with GaO₂)", "the far face of Si, away from the interface, is capped with hydrogen, which the count of atoms includes"], "other_endings": ["in the same DFT with ZnGa₂O₄ ending in another arrangement of the same planes, which ranks 0.04 J/m² behind: valence offset −3.45 eV, conduction offset −0.15 eV, dipole +0.27 eV and work of separation 2.32 J/m², with a bare ionisation energy of 8.97 eV for ZnGa₂O₄ and O–Si nearest across (its joined cell's furthest atom, of O, moved 2.19 Å; less sure, for a field in a slab, next to no gap in the joined cell, a rearranged joined cell and a rearranged bare slab)", "another pair of endings ties with the first, in this ranking or in the potential's alone, so its values could have come first"], "bonding": "shortest distance across 1.66 Å (O–Si, the film's atom first); contacts within 1.17 times their covalent radii and 0.7 Å of both atoms' shortest: O–Si 5.4 per nm² at 1.66–1.74 Å, Ga–Si 4.1 per nm² at 2.34–2.70 Å", "structure": {"cell_A": [[3.84, 7.681, 0.0], [-7.681, 3.84, 0.0], [0.0, 0.0, 56.0]], "symbols": "Si Si Si Si Si Si Si Si Si Si Si Si Si Si Si Si Si H H Si Si Si Si Si Si Si Si Si Si Si Si Si Si Si Si Si H H Si Si Si Si Si Si Si Si Si Si Si Si Si Si Si Si Si H H Si Si Si Si Si Si Si Si Si Si Si Si Si Si Si Si Si H H Si Si Si Si Si Si Si Si Si Si Si Si Si Si Si Si Si H H O O Ga Zn O O Ga Ga O O Zn O O Ga Ga O O Zn O O Ga Ga O O Zn O O Ga Ga O O Zn O O Ga Ga O O Zn O O Ga Ga O O Zn O O Ga Ga O O Zn O O Ga Ga O O Zn Ga O O O O Ga Zn O O Ga Ga O O Zn O O Ga Ga O O Zn O O Ga Ga O O Zn O O Ga Ga O O Zn O O Ga Ga O O Zn O O Ga Ga O O Zn O O Ga Ga O O Zn O O Ga Ga O O Zn Ga O O", "substrate_atoms": 95, "positions_from_the_learned_potential_A": [[-1.92, 6.06, 8.16], [-3.84, 5.74, 9.45], [-3.84, 3.82, 10.8], [-1.92, 3.84, 12.16], [-1.92, 5.76, 13.51], [-3.84, 5.76, 14.87], [-3.84, 3.84, 16.23], [-1.92, 3.84, 17.59], [-1.92, 5.76, 18.95], [-3.84, 5.76, 20.3], [-3.84, 3.84, 21.66], [-1.92, 3.84, 23.02], [-1.92, 5.76, 24.38], [-3.84, 5.82, 25.73], [-3.91, 3.94, 27.09], [-1.97, 3.75, 28.39], [-1.23, 5.73, 29.48], [-1.93, 7.53, 7.93], [-1.92, 5.5, 6.78], [-1.92, 9.9, 8.16], [-3.84, 9.58, 9.45], [-3.84, 7.66, 10.8], [-1.92, 7.68, 12.16], [-1.92, 9.6, 13.51], [-3.84, 9.6, 14.87], [-3.84, 7.68, 16.23], [-1.92, 7.68, 17.59], [-1.92, 9.6, 18.95], [-3.84, 9.6, 20.3], [-3.84, 7.68, 21.66], [-1.92, 7.68, 23.02], [-1.92, 9.6, 24.38], [-3.83, 9.56, 25.76], [-3.87, 7.66, 27.2], [-1.87, 7.78, 28.49], [-1.74, 9.69, 29.94], [-5.77, 3.69, 7.93], [-1.92, 9.34, 6.78], [-5.76, 6.06, 8.16], [-0.0, 1.9, 9.45], [-3.84, 11.5, 10.8], [-5.76, 3.84, 12.16], [-5.76, 5.76, 13.51], [0.0, 1.92, 14.87], [0.0, 0.0, 16.23], [-5.76, 3.84, 17.59], [-5.76, 5.76, 18.95], [0.0, 1.92, 20.3], [-7.68, 3.84, 21.66], [-5.76, 3.84, 23.02], [-5.76, 5.76, 24.38], [-0.0, 1.82, 25.68], [-3.77, 11.47, 27.11], [-5.76, 3.92, 28.59], [-6.0, 5.8, 30.15], [-5.77, 7.53, 7.93], [-5.76, 5.5, 6.78], [1.92, 6.06, 8.16], [-0.0, 5.74, 9.45], [0.0, 3.82, 10.8], [1.92, 3.84, 12.16], [1.92, 5.76, 13.51], [0.0, 5.76, 14.87], [-0.0, 3.84, 16.23], [1.92, 3.84, 17.59], [1.92, 5.76, 18.95], [0.0, 5.76, 20.3], [0.0, 3.84, 21.66], [-5.76, 7.68, 23.02], [1.92, 5.76, 24.38], [-0.01, 5.77, 25.77], [-0.07, 3.71, 27.0], [1.75, 3.61, 28.44], [1.23, 5.59, 29.51], [1.91, 7.53, 7.93], [1.92, 5.5, 6.78], [-1.92, 2.22, 8.16], [-0.0, 9.58, 9.45], [0.0, 7.66, 10.8], [1.92, 7.68, 12.16], [-1.92, 1.92, 13.51], [-3.84, 1.92, 14.87], [-0.0, 7.68, 16.23], [1.92, 7.68, 17.59], [-1.92, 1.92, 18.95], [-3.84, 1.92, 20.3], [0.0, 7.68, 21.66], [1.92, 7.68, 23.02], [-1.92, 1.92, 24.38], [-3.84, 2.01, 25.72], [0.02, 7.8, 27.09], [1.98, 7.5, 28.39], [-3.24, 2.41, 30.03], [-1.93, 3.69, 7.93], [-1.92, 1.66, 6.78], [1.44, 3.92, 49.22], [-3.56, 8.69, 49.22], [-2.09, 9.4, 48.8], [-4.83, 8.03, 48.05], [-1.38, 7.28, 47.01], [-2.48, 10.58, 47.11], [-5.35, 4.65, 46.87], [-2.38, 5.64, 46.87], [2.29, 5.86, 46.9], [-4.27, 6.37, 46.93], [-1.92, 8.91, 45.95], [-2.58, 5.56, 44.95], [-5.14, 4.71, 44.95], [-4.34, 6.58, 44.96], [2.38, 5.62, 44.96], [1.58, 3.75, 44.92], [-3.55, 8.44, 44.92], [-0.98, 6.1, 43.91], [2.44, 5.45, 43.01], [-4.4, 6.74, 43.01], [-3.38, 8.5, 42.96], [1.42, 3.69, 42.96], [-1.52, 7.7, 42.91], [-2.36, 10.26, 42.91], [-3.86, 5.14, 41.96], [1.26, 3.64, 41.01], [-3.22, 8.55, 41.01], [-2.42, 10.41, 40.96], [-1.46, 7.53, 40.96], [-2.26, 5.67, 40.9], [-5.46, 4.6, 40.91], [-4.82, 8.01, 39.95], [-1.4, 7.37, 39.0], [-2.48, 10.58, 39.0], [-5.3, 4.66, 38.95], [-2.42, 5.61, 38.95], [2.32, 5.78, 38.9], [-4.28, 6.41, 38.9], [-1.94, 8.98, 37.95], [-2.58, 5.56, 37.0], [-5.14, 4.71, 37.0], [-4.34, 6.57, 36.95], [2.38, 5.61, 36.95], [1.58, 3.75, 36.9], [-3.54, 8.44, 36.9], [-0.98, 6.09, 36.04], [2.42, 5.47, 34.96], [-4.41, 6.75, 34.99], [-3.42, 8.54, 34.95], [1.44, 3.66, 34.97], [-1.57, 7.69, 35.02], [-2.45, 10.24, 34.83], [-4.01, 5.09, 34.02], [1.27, 3.72, 32.99], [-3.18, 8.49, 32.94], [-2.39, 10.4, 32.72], [-1.45, 7.46, 33.14], [-2.32, 5.67, 32.92], [-5.55, 4.49, 32.96], [-4.82, 8.07, 31.95], [2.66, 7.66, 30.79], [2.12, 5.76, 30.92], [-4.53, 6.35, 30.91], [-0.48, 9.68, 49.22], [-1.64, 2.93, 49.22], [-0.17, 3.64, 48.8], [-2.91, 2.27, 48.05], [0.54, 1.52, 47.01], [-0.56, 4.82, 47.11], [0.41, 6.57, 46.87], [3.38, 7.56, 46.87], [-3.47, 3.94, 46.9], [1.49, 8.29, 46.93], [0.0, 3.15, 45.95], [3.18, 7.48, 44.95], [0.62, 6.63, 44.95], [1.42, 8.5, 44.96], [-3.38, 3.7, 44.96], [-0.34, 9.51, 44.92], [-1.63, 2.68, 44.92], [-6.74, 4.17, 43.91], [-3.32, 3.53, 43.01], [1.36, 8.66, 43.01], [-1.46, 2.74, 42.96], [-0.5, 9.45, 42.96], [0.4, 1.94, 42.91], [-0.44, 4.49, 42.91], [1.9, 7.06, 41.96], [-0.66, 9.4, 41.01], [-1.3, 2.79, 41.01], [-0.5, 4.65, 40.96], [0.46, 1.77, 40.96], [3.5, 7.59, 40.9], [0.3, 6.52, 40.91], [-2.9, 2.25, 39.95], [0.52, 1.61, 39.0], [-0.56, 4.82, 39.0], [0.46, 6.58, 38.95], [3.34, 7.53, 38.95], [-3.44, 3.86, 38.9], [1.48, 8.34, 38.9], [-0.02, 3.22, 37.95], [3.18, 7.48, 37.0], [0.62, 6.63, 37.0], [1.42, 8.49, 36.95], [-3.38, 3.69, 36.95], [-0.34, 9.51, 36.9], [-1.62, 2.68, 36.9], [-6.75, 4.16, 35.93], [-3.32, 3.49, 34.96], [1.39, 8.67, 34.95], [-1.36, 2.69, 35.0], [-0.61, 9.48, 35.02], [0.44, 1.92, 34.83], [-0.43, 4.49, 35.01], [1.87, 7.05, 33.88], [-0.73, 9.3, 33.1], [-1.13, 2.92, 33.01], [-0.45, 4.75, 33.12], [0.6, 1.79, 32.75], [3.41, 7.64, 32.54], [0.16, 6.51, 32.93], [-2.89, 2.36, 32.63], [-2.9, 5.44, 31.11], [-3.36, 3.65, 31.15], [1.29, 8.93, 31.02]], "relaxed_positions_A": [[-1.92, 6.06, 8.16], [-3.84, 5.74, 9.45], [-3.84, 3.82, 10.8], [-1.92, 3.84, 12.16], [-1.92, 5.76, 13.51], [-3.84, 5.76, 14.87], [-3.84, 3.84, 16.23], [-1.92, 3.84, 17.59], [-1.92, 5.76, 18.95], [-3.84, 5.76, 20.3], [-3.84, 3.84, 21.66], [-1.92, 3.84, 23.02], [-1.92, 5.76, 24.38], [-3.84, 5.83, 25.73], [-3.92, 3.96, 27.1], [-1.97, 3.78, 28.38], [-1.18, 5.73, 29.51], [-1.93, 7.53, 7.93], [-1.92, 5.5, 6.78], [-1.92, 9.9, 8.16], [-3.84, 9.58, 9.45], [-3.84, 7.66, 10.8], [-1.92, 7.68, 12.16], [-1.92, 9.6, 13.51], [-3.84, 9.6, 14.87], [-3.84, 7.68, 16.23], [-1.92, 7.68, 17.59], [-1.92, 9.6, 18.95], [-3.84, 9.6, 20.3], [-3.84, 7.68, 21.66], [-1.92, 7.68, 23.02], [-1.92, 9.6, 24.38], [-3.82, 9.55, 25.76], [-3.88, 7.66, 27.2], [-1.89, 7.76, 28.52], [-1.7, 9.71, 29.89], [-5.77, 3.69, 7.93], [-1.92, 9.34, 6.78], [-5.76, 6.06, 8.16], [-0.0, 1.9, 9.45], [-3.84, 11.5, 10.8], [-5.76, 3.84, 12.16], [-5.76, 5.76, 13.51], [0.0, 1.92, 14.87], [0.0, 0.0, 16.23], [-5.76, 3.84, 17.59], [-5.76, 5.76, 18.95], [0.0, 1.92, 20.3], [-7.68, 3.84, 21.66], [-5.76, 3.84, 23.02], [-5.76, 5.76, 24.38], [-0.01, 1.84, 25.68], [-3.77, 11.48, 27.08], [-5.79, 3.95, 28.59], [-5.95, 5.8, 30.17], [-5.77, 7.53, 7.93], [-5.76, 5.5, 6.78], [1.92, 6.06, 8.16], [-0.0, 5.74, 9.45], [0.0, 3.82, 10.8], [1.92, 3.84, 12.16], [1.92, 5.76, 13.51], [0.0, 5.76, 14.87], [0.0, 3.84, 16.23], [1.92, 3.84, 17.59], [1.92, 5.76, 18.95], [0.0, 5.76, 20.3], [0.0, 3.84, 21.66], [-5.76, 7.68, 23.02], [1.92, 5.76, 24.38], [-0.01, 5.78, 25.78], [-0.07, 3.71, 27.01], [1.76, 3.59, 28.44], [1.26, 5.55, 29.51], [1.91, 7.53, 7.93], [1.92, 5.5, 6.78], [-1.92, 2.22, 8.16], [-0.0, 9.58, 9.45], [0.0, 7.66, 10.8], [1.92, 7.68, 12.16], [-1.92, 1.92, 13.51], [-3.84, 1.92, 14.87], [0.0, 7.68, 16.23], [1.92, 7.68, 17.59], [-1.92, 1.92, 18.95], [-3.84, 1.92, 20.3], [0.0, 7.68, 21.66], [1.92, 7.68, 23.02], [-1.92, 1.92, 24.38], [-3.85, 2.02, 25.73], [-0.01, 7.83, 27.1], [1.98, 7.46, 28.35], [-3.2, 2.45, 30.01], [-1.93, 3.69, 7.93], [-1.92, 1.66, 6.78], [1.47, 3.91, 49.19], [-3.54, 8.68, 49.2], [-2.07, 9.39, 48.78], [-4.81, 8.02, 48.03], [-1.36, 7.27, 46.99], [-2.46, 10.57, 47.09], [-5.33, 4.64, 46.85], [-2.36, 5.63, 46.85], [2.31, 5.85, 46.88], [-4.25, 6.36, 46.91], [-1.9, 8.9, 45.93], [-2.56, 5.55, 44.93], [-5.12, 4.7, 44.93], [-4.32, 6.57, 44.94], [2.4, 5.61, 44.93], [1.6, 3.74, 44.9], [-3.52, 8.43, 44.9], [-0.96, 6.09, 43.89], [2.46, 5.44, 42.99], [-4.38, 6.73, 42.99], [-3.36, 8.49, 42.94], [1.44, 3.68, 42.94], [-1.5, 7.69, 42.89], [-2.34, 10.25, 42.89], [-3.84, 5.13, 41.94], [1.28, 3.63, 40.99], [-3.2, 8.54, 40.99], [-2.4, 10.4, 40.93], [-1.44, 7.52, 40.94], [-2.24, 5.66, 40.88], [-5.44, 4.59, 40.88], [-4.8, 8.01, 39.93], [-1.38, 7.36, 38.98], [-2.46, 10.57, 38.98], [-5.28, 4.65, 38.93], [-2.4, 5.6, 38.93], [2.34, 5.77, 38.88], [-4.26, 6.41, 38.88], [-1.92, 8.97, 37.93], [-2.56, 5.55, 36.98], [-5.12, 4.7, 36.98], [-4.32, 6.56, 36.93], [2.4, 5.6, 36.93], [1.6, 3.74, 36.88], [-3.52, 8.43, 36.88], [-0.96, 6.08, 35.99], [2.45, 5.46, 34.95], [-4.38, 6.73, 34.97], [-3.39, 8.56, 34.92], [1.46, 3.64, 34.93], [-1.55, 7.68, 35.0], [-2.4, 10.22, 34.9], [-4.01, 5.07, 33.97], [1.3, 3.7, 32.98], [-3.14, 8.49, 32.9], [-2.28, 10.35, 32.45], [-1.43, 7.44, 33.13], [-2.29, 5.66, 32.94], [-5.54, 4.43, 32.93], [-4.79, 8.07, 31.93], [2.69, 7.67, 30.74], [2.15, 5.75, 30.92], [-4.48, 6.34, 30.91], [-0.45, 9.68, 49.19], [-1.62, 2.92, 49.2], [-0.15, 3.63, 48.78], [-2.89, 2.26, 48.03], [0.56, 1.51, 46.99], [-0.54, 4.81, 47.09], [0.43, 6.56, 46.85], [3.41, 7.55, 46.85], [-3.45, 3.93, 46.88], [1.51, 8.28, 46.91], [0.02, 3.14, 45.93], [3.2, 7.47, 44.93], [0.64, 6.62, 44.93], [1.44, 8.49, 44.94], [-3.36, 3.69, 44.93], [-0.32, 9.5, 44.9], [-1.6, 2.67, 44.9], [-6.72, 4.17, 43.89], [-3.3, 3.52, 42.99], [1.38, 8.65, 42.99], [-1.44, 2.73, 42.94], [-0.48, 9.45, 42.94], [0.42, 1.93, 42.89], [-0.42, 4.49, 42.89], [1.92, 7.05, 41.94], [-0.64, 9.39, 40.99], [-1.28, 2.78, 40.99], [-0.48, 4.64, 40.93], [0.48, 1.76, 40.94], [3.52, 7.58, 40.88], [0.32, 6.51, 40.88], [-2.88, 2.25, 39.93], [0.54, 1.6, 38.98], [-0.54, 4.81, 38.98], [0.48, 6.57, 38.93], [3.36, 7.53, 38.93], [-3.42, 3.85, 38.88], [1.5, 8.33, 38.88], [0.0, 3.21, 37.93], [3.2, 7.47, 36.98], [0.64, 6.62, 36.98], [1.44, 8.48, 36.93], [-3.36, 3.68, 36.93], [-0.32, 9.5, 36.88], [-1.6, 2.67, 36.88], [-6.73, 4.15, 35.87], [-3.31, 3.49, 34.96], [1.43, 8.66, 34.94], [-1.33, 2.68, 34.97], [-0.61, 9.5, 35.0], [0.47, 1.91, 34.82], [-0.4, 4.47, 34.99], [1.91, 7.05, 33.83], [-0.7, 9.28, 33.08], [-1.12, 2.91, 33.0], [-0.42, 4.73, 33.1], [0.62, 1.74, 32.7], [3.42, 7.66, 32.5], [0.19, 6.49, 32.94], [-2.86, 2.32, 32.6], [-2.84, 5.44, 31.12], [-3.35, 3.66, 31.16], [1.3, 8.94, 30.97]], "largest_force_eV_per_A": 0.078}, "notes_on_the_results": {"warnings": ["Alone, the slab of ZnGa₂O₄ has states deep in its gap, as a face that isn't fully reconstructed does. Its bare levels, the dipole and the work may therefore be far from a real surface's, and so may the line-up where the crystals hardly bond.", "The joined cell has rearranged, moving an atom of Si in Si by 1.4 Å, and another search could end elsewhere."]}, "run_times": ["structure search with the learned potential PET-MAD and D3 (221 atoms): 1,048 s on 16 vCPUs (AMD EPYC).", "r²SCAN+rVV10 potentials and edges of a bulk crystal in our DFT code, 2 runs (2 to 14 atoms): 4 to 5 s each on 16 vCPUs (AMD EPYC, Intel Xeon).", "HSE06 band edges of a bulk crystal in our DFT code, 2 runs (2 to 14 atoms): 6 to 18 s each on 16 vCPUs (Intel Xeon).", "r²SCAN+rVV10 relaxation of a slab in our DFT code, 5 runs (95 to 221 atoms): 66 to 358 s each on 16 vCPUs (AMD EPYC).", "r²SCAN+rVV10 single point of a slab in our DFT code, 2 runs (221 atoms): 264 to 333 s each on 60 vCPUs (AMD EPYC).", "r²SCAN+rVV10 single point of a slab in our DFT code, 3 runs (95 to 126 atoms): 63 to 157 s each on 16 vCPUs (AMD EPYC)."]}